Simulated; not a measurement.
{"material": "I4/mmm Ca₂ZnN₂(110) on C2/c BiVO₄(110)", "family": "junctions of semiconductors and insulators", "design": {"substrate": "BiVO4", "film": "Ca2ZnN2", "fit": 1}, "method": "One abrupt interface between two stoichiometric slabs in vacuum, at 0 K, with the film strained to the substrate. Indices are on the axes of each space group's standard setting. Each crystal was relaxed beforehand in r²SCAN+rVV10 in VASP. The learned potential PET-MAD ranked its faces and endings, and with D3 chose the arrangement, and but for magnetic metals and some other magnets set the film's thinning and inner displacements and each slab's far face, which DFT holds as they are. r²SCAN+rVV10 in our DFT code (PAW, 480 eV, dipole correction) relaxed up to 6 Å on each side of the interface, and the same atoms of each slab alone, for up to three pairs of endings. The values are those of the pair with the highest work of separation less the cost of its two cuts, which is the potential's less what the bare slabs gain in DFT. Band edges are those of the unstrained bulk crystals in HSE06, plus any spin–orbit shift, lined up by the atoms' potentials in each slab's middle, and followed to the interface along any field there. The spin–orbit shifts of BiVO₄ are HSE06's own, on that build. They're how far the whole zone's edges move, against the mean potential, when the coupling is turned on. The spin–orbit shifts of Ca₂ZnN₂ are from r²SCAN in VASP.", "check_against_measurements": {"summary": "The valence offsets were compared with published measurements on 103 pairs, whatever face was measured, and the conduction offsets on 40, many of them derived from measured gaps. They were 0.91 and 0.93 eV off (root mean square). Half of the valence offsets were within 0.38 eV, but 19 missed by over 1 eV, and the worst by 3.9 eV. Sorted afterwards, those with a face that is said to be made neutral by a partly filled plane, or with a warning of a field, did no better than predicting no change, and those with a gap of over 6 eV were about 1.2 eV off. The work and the dipole are unchecked. About a fifth of the library was added after this comparison: most of its magnets, ordered alloys and semimetals, every crystal of over 24 atoms, and those with Pr, Nd or a noble gas.", "properties": {"valence offset": {"bar": "missed, with a mean error in a change of 0.92 eV, against a bar of 0.35 and 1.76 for predicting no change", "least_change_taken_as_resolved": "0.95 eV"}, "conduction offset": {"bar": "missed, with a mean error in a change of 0.70 eV, against a bar of 0.35 and 1.42 for predicting no change", "least_change_taken_as_resolved": "0.95 eV"}}}, "known_limit": "Our DFT code often warns that a k-mesh, which is shifted off Γ, lacks the crystal's symmetry. For 107 bulk crystals with that warning, the HSE06 gaps were within 0.1 eV of VASP's. Its effect on the slabs is untested.", "warnings": ["Nothing tests how far the two crystals would react in time, or whether this interface could be grown. Other faces, endings or oxygen contents can give very different values."], "caution": "Some of these results are doubtful; see the notes after them.", "substrate": {"formula": "BiVO4", "space_group": "C2/c", "lattice_lengths_A": [7.231, 11.564, 5.11], "face": "(110)", "cells_in_the_ending": 1, "outer_planes_before_relaxing": "BiO, O at 0.4 Å, O at 0.8 Å, VO at 1.3 Å", "on_the_relaxed_bare_face": "each element's outermost atom lies at a depth of 0.0 Å for O, 0.2 Å for Bi and 1.1 Å for V", "hse06_gap_eV": 3.01, "r2scan_rvv10_gap_without_spin_orbit_coupling_eV": 2.34, "spin_orbit_coupling_included": true, "bare_ionisation_energy_eV": 6.58, "bare_electron_affinity_eV": 3.57}, "film": {"formula": "Ca2ZnN2", "space_group": "I4/mmm", "lattice_lengths_A": [3.563, 3.563, 12.53], "face": "(110)", "cells_in_the_ending": 1, "outer_planes_before_relaxing": "Ca₂ZnN₂, Ca₂ZnN₂ at 2.5 Å", "on_the_relaxed_bare_face": "each element's outermost atom lies at a depth of 0.0 Å for Zn, 0.1 Å for Ca and 0.1 Å for N", "note": "The lattice lengths are the unstrained crystal's, and the bare levels the strained film's.", "hse06_gap_eV": 1.6, "r2scan_rvv10_gap_without_spin_orbit_coupling_eV": 0.94, "spin_orbit_coupling_included": true, "bare_ionisation_energy_eV": 4.2, "bare_electron_affinity_eV": 2.6}, "fit": "1 cell of Ca₂ZnN₂(110) on 1 of BiVO₄(110), with [1-10] along [001], in 32.3 Å² and 93 atoms; the film is strained by +1.4% and +0.9% in the plane and −0.3% along its normal", "values": {"valence_offset_eV": 1.95, "conduction_offset_eV": 0.54, "work_of_separation_J_per_m2": 1.4, "shortest_distance_across_A": 2.19, "interface_dipole_eV": -0.43, "alignment": "staggered (type II), with the lower conduction edge in BiVO₄ and the higher valence edge in Ca₂ZnN₂"}, "standard_errors": {}, "definitions": {"valence_offset_eV": "The film's valence edge less the substrate's.", "conduction_offset_eV": "The film's conduction edge less the substrate's.", "work_of_separation_J_per_m2": "The energy to part the interface into two relaxed slabs, with the film still strained.", "shortest_distance_across_A": "The shortest distance between an atom of the substrate and one of the film.", "interface_dipole_eV": "How far joining raises the film's levels against the substrate's, from where a common vacuum level puts them."}, "search": ["the learned potential PET-MAD, with D3's dispersion, relaxed 32 placings, and has a work of separation of 1.50 J/m² for this one", "BiVO₄ ends, before relaxing and in one cell of its face, in BiO, O at 0.4 Å, O at 0.8 Å, VO at 1.3 Å", "Ca₂ZnN₂ ends, before relaxing and in one cell of its face, in Ca₂ZnN₂, Ca₂ZnN₂ at 2.5 Å"], "other_endings": [], "bonding": "shortest distance across 2.19 Å (N–Bi, the film's atom first); contacts within 1.17 times their covalent radii and 0.7 Å of both atoms' shortest: N–Bi 3.1 per nm² at 2.19 Å, Ca–O 12.4 per nm² at 2.32–2.64 Å", "structure": {"cell_A": [[5.11, 0.0, 0.0], [-2.554, 6.323, 0.0], [0.0, 0.0, 53.76]], "symbols": "Bi O O O V O O V O O O Bi Bi O O O V O O V O O O Bi Bi O O O V O O V O O O Bi Bi O O O V O O V O O O Bi Ca Ca Zn N N Ca Ca Zn N N Ca Ca Zn N N Ca Ca Zn N N Ca Ca Zn N N Ca Ca Zn N N Ca Ca Zn N N Ca Ca Zn N N Ca Ca Zn N N", "substrate_atoms": 48, "positions_from_the_learned_potential_A": [[1.32, 2.12, 7.3], [3.0, 4.0, 7.06], [-0.64, 6.29, 7.48], [4.57, 1.02, 7.94], [-1.16, 4.81, 8.14], [0.27, 3.78, 8.43], [2.41, 2.22, 9.15], [3.82, 1.17, 9.44], [-1.98, 5.04, 9.68], [0.59, 6.09, 10.21], [-0.1, 1.76, 10.47], [1.33, 3.89, 10.53], [1.3, 0.15, 11.78], [2.59, 2.23, 11.9], [-0.56, 4.17, 12.13], [1.99, 5.14, 12.56], [3.84, 2.81, 12.92], [0.0, 1.68, 13.21], [2.56, 0.28, 13.8], [1.28, 5.47, 14.09], [3.12, 3.14, 14.45], [0.57, 4.12, 14.88], [2.56, 6.02, 15.13], [1.28, 1.78, 15.26], [-1.28, 4.43, 16.43], [2.56, 0.2, 16.56], [-0.56, 2.1, 16.81], [1.99, 3.07, 17.24], [3.83, 0.74, 17.6], [2.56, 5.93, 17.89], [0.0, 4.53, 18.48], [1.28, 3.4, 18.77], [3.12, 1.07, 19.13], [0.62, 2.08, 19.65], [2.56, 4.01, 19.74], [-1.35, 5.98, 19.88], [3.78, 2.27, 21.14], [-0.24, 4.6, 21.47], [4.6, 0.01, 21.48], [2.22, 1.08, 22.34], [1.2, 5.05, 22.3], [2.2, 3.71, 22.33], [-0.22, 2.34, 23.21], [1.27, 1.62, 23.68], [0.86, 5.2, 24.02], [0.85, 0.18, 24.49], [1.92, 2.53, 25.01], [-1.2, 4.33, 24.26], [1.51, 4.47, 46.6], [1.51, 0.2, 46.6], [4.06, 2.33, 46.7], [4.05, 0.5, 46.59], [-1.05, 4.17, 46.6], [-1.05, 4.39, 44.15], [4.06, 0.28, 44.14], [1.51, 2.34, 44.17], [1.5, 0.5, 44.17], [1.51, 4.17, 44.17], [1.51, 4.42, 41.66], [1.51, 0.25, 41.66], [4.06, 2.33, 41.66], [4.06, 0.5, 41.66], [-1.04, 4.17, 41.66], [-1.05, 4.42, 39.15], [4.06, 0.25, 39.15], [1.51, 2.33, 39.15], [1.5, 0.5, 39.15], [1.51, 4.17, 39.15], [1.51, 4.42, 36.64], [1.51, 0.25, 36.64], [4.06, 2.33, 36.64], [4.06, 0.5, 36.64], [-1.04, 4.17, 36.64], [-1.05, 4.42, 34.13], [4.06, 0.25, 34.13], [1.51, 2.33, 34.13], [1.5, 0.5, 34.12], [1.51, 4.17, 34.13], [1.51, 4.42, 31.62], [1.51, 0.25, 31.61], [4.06, 2.33, 31.62], [4.06, 0.5, 31.61], [-1.04, 4.17, 31.62], [-1.05, 4.45, 29.06], [4.07, 0.28, 29.18], [1.51, 2.35, 29.12], [1.5, 0.51, 29.19], [1.51, 4.17, 29.0], [1.47, 4.64, 26.46], [1.52, 0.57, 26.67], [4.04, 2.41, 26.63], [4.03, 0.64, 26.92], [-1.0, 4.28, 26.46]], "relaxed_positions_A": [[1.32, 2.12, 7.3], [3.0, 4.0, 7.06], [-0.64, 6.29, 7.48], [4.57, 1.02, 7.94], [-1.16, 4.81, 8.14], [0.27, 3.78, 8.43], [2.41, 2.22, 9.15], [3.82, 1.17, 9.44], [-1.98, 5.04, 9.68], [0.59, 6.09, 10.21], [-0.1, 1.76, 10.47], [1.33, 3.89, 10.53], [1.3, 0.15, 11.78], [2.59, 2.23, 11.9], [-0.56, 4.17, 12.13], [1.99, 5.14, 12.56], [3.84, 2.81, 12.92], [0.0, 1.68, 13.21], [2.56, 0.28, 13.8], [1.28, 5.47, 14.09], [3.12, 3.14, 14.45], [0.57, 4.12, 14.88], [2.56, 6.02, 15.13], [1.28, 1.78, 15.26], [-1.28, 4.43, 16.43], [2.56, 0.2, 16.56], [-0.56, 2.1, 16.81], [1.99, 3.07, 17.24], [3.83, 0.74, 17.6], [2.56, 5.93, 17.89], [0.0, 4.53, 18.48], [1.28, 3.4, 18.77], [3.12, 1.07, 19.13], [0.62, 2.08, 19.64], [2.55, 4.01, 19.75], [-1.35, 5.98, 19.9], [3.78, 2.26, 21.17], [-0.24, 4.6, 21.47], [4.6, 0.01, 21.48], [2.21, 1.08, 22.32], [1.2, 5.04, 22.31], [2.21, 3.7, 22.33], [-0.23, 2.33, 23.23], [1.27, 1.61, 23.68], [0.85, 5.19, 24.01], [0.86, 0.17, 24.49], [1.94, 2.53, 25.0], [-1.21, 4.31, 24.29], [1.5, 4.5, 46.63], [1.49, 0.24, 46.63], [4.05, 2.37, 46.73], [4.04, 0.53, 46.62], [-1.06, 4.2, 46.63], [-1.06, 4.42, 44.18], [4.05, 0.31, 44.17], [1.49, 2.37, 44.2], [1.49, 0.53, 44.2], [1.49, 4.2, 44.2], [1.49, 4.45, 41.69], [1.49, 0.28, 41.69], [4.05, 2.37, 41.69], [4.04, 0.54, 41.69], [-1.06, 4.2, 41.7], [-1.06, 4.45, 39.18], [4.05, 0.28, 39.18], [1.49, 2.37, 39.18], [1.49, 0.54, 39.18], [1.5, 4.2, 39.18], [1.49, 4.45, 36.67], [1.49, 0.28, 36.67], [4.05, 2.37, 36.67], [4.04, 0.54, 36.67], [-1.06, 4.2, 36.67], [-1.06, 4.45, 34.16], [4.05, 0.28, 34.16], [1.49, 2.37, 34.16], [1.49, 0.54, 34.16], [1.5, 4.2, 34.16], [1.49, 4.45, 31.65], [1.49, 0.28, 31.65], [4.05, 2.37, 31.65], [4.04, 0.54, 31.64], [-1.06, 4.2, 31.65], [-1.06, 4.46, 29.1], [4.05, 0.31, 29.2], [1.49, 2.36, 29.15], [1.48, 0.53, 29.2], [1.5, 4.19, 29.04], [1.46, 4.64, 26.5], [1.51, 0.56, 26.69], [4.02, 2.4, 26.65], [4.02, 0.63, 26.9], [-1.02, 4.28, 26.47]], "largest_force_eV_per_A": 0.011}, "notes_on_the_results": {"warnings": ["The comparison with measurements had no search of the whole zone, and took every spin–orbit shift from r²SCAN, so it doesn't test how the edges of BiVO₄ are found here."]}, "run_times": ["structure search with the learned potential PET-MAD and D3 (93 atoms): 230 s on 16 vCPUs (AMD EPYC).", "r²SCAN+rVV10 potentials and edges of a bulk crystal in our DFT code, 2 runs (5 to 12 atoms): 7 s each on 16 vCPUs (AMD EPYC, Intel Xeon).", "HSE06 band edges of a bulk crystal in our DFT code, 2 runs (5 to 12 atoms): 6 to 14 s each on 16 vCPUs (AMD EPYC).", "r²SCAN+rVV10 relaxation of a slab in our DFT code, 3 runs (45 to 93 atoms): 51 to 575 s each on 16 vCPUs (AMD EPYC, Intel Xeon).", "r²SCAN+rVV10 single point of a slab in our DFT code, 3 runs (45 to 93 atoms): 38 to 194 s each on 16 vCPUs (AMD EPYC, Intel Xeon).", "HSE06 band edges of BiVO₄, at listed points and over the zone, in our DFT code (12 atoms): 19 s on 16 vCPUs (AMD EPYC).", "HSE06 band edges of BiVO₄ over the zone, without and with spin–orbit coupling, each started from r²SCAN, in our DFT code (12 atoms): 292 s on 16 vCPUs (Intel Xeon).", "HSE06 band edges of Ca₂ZnN₂, at listed points and over the zone, in our DFT code (5 atoms): 12 s on 16 vCPUs (AMD EPYC)."]}